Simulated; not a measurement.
{"property": "binding of a point defect to a dislocation", "host": "Al", "host_structure": "fcc", "dislocation": "1/2⟨110⟩ edge dislocation", "burgers_vector": "1/2⟨110⟩, 2.84 Å long", "line": "⟨112⟩", "glide_plane": "{111}", "defect": "W in place of Al", "series": ["Substitutes for Al, and its vacancy, at the 1/2⟨110⟩ edge dislocation in Al, by defect", "W in place of Al at the dislocations of Al, by dislocation", "Substitutional W at the 1/2⟨110⟩ edge dislocation in fcc elements, by host"], "definition": "The defect's energy in the perfect crystal less that at its best place found at the core, each over the same cell without it, so that a positive value means attraction. The defect is defined by the atoms added and removed, and may take any shape.", "cell": "A periodic cell of 744 atoms, 9.8 Å long along the line, has two straight dislocations of opposite sign. Each lies 25 Å from the nearest other, and the cell was strained to cancel its mean normal stresses across the line, which leaves shear stresses of up to 0.4 GPa. Like dislocations repeat every 44 Å on a glide plane, which makes a split or spread core narrower than a lone one. One dislocation takes the defect.", "method": "Plane-wave PAW DFT in our DFT code, at 0 K, with no vibrations or spin–orbit coupling. Every run has a cutoff of 330 eV (the middle of its fade, and below the program's default for many elements) and Gaussian smearing of 0.25 eV. PBEsol relaxed the structures, at its own lattice. The values in r²SCAN and RPBE are single points on those, scaled to each one's own volume. Each supercell's energy follows our DFT code's search for lower electronic states, magnetic ones included. The reference is a perfect supercell of 288 atoms with the same length along the line. Forces are under 0.02 eV/Å, with the atoms over 11 Å across the line from the defect held, on a 1×1×2 k-mesh that is shifted by a quarter step. Half-shifted meshes of 2×2×7 and 3×3×7 in the two cells, run from the same moments with no new search, change PBEsol's binding by -0.04 eV, which is added to each method's value. They also decide between places within 0.08 eV.", "search": "At the core the learned potential PET-MAD made 45 relaxations, from unlike sites and from random leaps. DFT relaxed 6 structures: the lowest of those and some sites picked for their strain or bonding. The perfect crystal was searched likewise, with 1 in DFT.", "known_errors": "This kind of calculation narrowly missed its check against measurements. r²SCAN gave 9 of 13 bindings within a factor of 1.5 (median error 18%), while H in Al, N in Fe, O in Ta and Ag in Al were 36 to 70% too weak. Differences between like cases had 13 of 16 signs right, but a median error of 53%, where 50% was allowed. That covers only the hosts Al, Fe, Ni, Cu, Ag, Ta and W. In a test with embedded-atom potentials, this cell bound a vacancy 16% more strongly in Al and 26% more strongly in Cu than a cell over twice as wide. In 5 DFT repeats, a line at least half as long again changed the binding by 0.015 eV (3%) on average. In 11 random cases, a search twice as wide and from another seed changed none by over 0.03 eV (3%). On nine bindings in Al, Cu, Mo and W, eight of them in smaller cells, r²SCAN in VASP differed by 0.012 eV (2%) on average, and by at most 0.035 eV (9%). On 27 in Al, Nb and Ta it differed by 0.029 eV (4%) on average, and most for Fe, whose moments differed too: by 0.12 eV (14%) in Ta, and by 0.23 eV in Nb, where our DFT code found no binding. In 58 tests of r²SCAN, PBEsol and RPBE on small cells, these settings gave forces within 0.5% of those at 600 eV with the default cores.", "doubts": ["Some of these results are doubtful; see the notes after them."], "binding_energy_eV": {"PBEsol": -0.04, "r²SCAN": -0.07, "RPBE": -0.04}, "agreement": "All find repulsion. They span 0.03 eV, or 60% of their mean size.", "by_place": {"about": "PBEsol's binding at each unlike place that it relaxed, on the relaxations' mesh, plus the finer meshes' change of the best place's binding. So the other rows can be 0.1 eV off.", "columns": ["x from the core's middle (Å)", "y", "the clean site's volume (% over the crystal's)", "nearest atoms", "binding (eV)"], "rows": [[3.3, -3.4, -2.4, "12 Al at 2.69–2.82 Å", -0.04], [3.4, -12.7, 0.0, "12 Al at 2.77–2.78 Å", 0.02, "between the dislocations"], [-0.8, -0.9, -1.4, "12 Al at 2.66–2.92 Å", -0.02], [1.9, -1.0, -1.7, "12 Al at 2.66–3.03 Å", -0.04], [4.6, -1.0, -1.9, "11 Al at 2.64–2.80 Å", -0.07], [-2.4, 1.4, 8.0, "12 Al at 2.72–2.93 Å", -0.35]]}, "structures_in_PBEsol": {"about": "Of the main states. Atoms are given in Å from the guest, with z along the line, and at the core y normal to {111}. The crystal's nearest neighbours are 2.84 Å apart. A Löwdin charge depends on its basis, and suits only a comparison of the two places.", "clean_core": {"atoms_unlike_the_crystal's_by_common_neighbour_analysis_in_4.92_ang_of_line": {"hcp": 7, "other": 8}}, "at_the_core": {"ang_from_the_core's_middle": 4.7, "side": "the extra half-plane's (compressed)", "clean_site's_Voronoi_volume_percent_over_the_crystal's": -2.4, "nearest_atoms": "12 Al at 2.69–2.82 Å", "ang_off_its_site": 0.04, "host_atoms_that_moved_over_0.3_bonds": 0, "Lowdin_charge_e": 0.04, "moment_added_to_the_cell_muB": 0.0, "atoms": ["W 0.00 0.00 0.00", "Al -2.69 -0.05 -0.03", "Al 2.71 0.11 0.02", "Al -1.34 -0.02 2.39", "Al -1.39 2.27 0.69", "Al 1.37 0.03 -2.40", "Al 1.42 -2.24 -0.79", "Al 1.27 2.34 0.78", "Al -1.33 -0.05 -2.43", "Al 1.36 0.04 2.42", "Al -1.30 -2.32 -0.81", "Al 0.06 -2.28 1.61", "Al -0.05 2.27 -1.68", "Al -2.74 -2.41 1.64", "Al 2.65 2.51 -1.64", "Al 2.85 -2.27 1.68", "Al -0.05 2.34 3.27", "Al 0.06 -2.36 -3.33", "Al -2.75 2.40 -1.84"]}, "in_the_perfect_crystal": {"nearest_atoms": "12 Al at 2.77–2.79 Å", "ang_off_its_site": 0.0, "host_atoms_that_moved_over_0.3_bonds": 0, "Lowdin_charge_e": 0.06, "moment_added_to_the_cell_muB": 0.0, "atoms": ["W 0.00 0.00 0.00", "Al 0.00 -2.27 1.60", "Al 0.00 2.27 -1.60", "Al -1.39 -2.27 -0.81", "Al 1.39 2.27 0.81", "Al 2.78 0.00 0.00", "Al -2.78 0.00 0.00", "Al 1.39 0.00 2.41", "Al -1.39 0.00 -2.41", "Al 1.39 -2.27 -0.81", "Al -1.39 2.27 0.81", "Al -1.39 0.00 2.42", "Al 1.39 0.00 -2.42", "Al -2.87 2.34 -1.65", "Al 2.87 -2.34 1.65", "Al -2.87 -2.34 1.65", "Al 2.87 2.34 -1.65", "Al 0.00 -2.33 -3.35", "Al 0.00 2.33 3.35"]}}, "notes_on_the_results": {"doubts": ["The defect is hardly bound or is repelled, so the value is only that of the best place tried, 5 Å from the core's middle, and would tend to zero farther out."]}, "run_times": ["PBEsol relaxation of the host alone in the dipole's cell, with a search for lower electronic states, in our DFT code (744 atoms): 41 s on one H100.", "a search of a defect's sites and shapes, with the learned potential PET-MAD, 2 runs (288 to 744 atoms): 170 to 293 s each on 16 vCPUs (AMD EPYC).", "PBEsol relaxation of the defect in the dipole's cell, with a search for lower electronic states, in our DFT code, 5 runs (744 atoms): 43 to 49 s each on one H200.", "PBEsol relaxation of the defect in the dipole's cell, with a search for lower electronic states, in our DFT code (744 atoms): 48 s on one H100.", "PBEsol single point of the host alone in the dipole's cell, on a finer mesh, in our DFT code (744 atoms): 31 s on one H100.", "PBEsol single point of the defect in the dipole's cell, on a finer mesh, in our DFT code, 2 runs (744 atoms): 33 to 35 s each on one H100.", "PBEsol single point of the defect in the dipole's cell, on a finer mesh, in our DFT code (744 atoms): 32 s on one H200.", "r²SCAN single point of the defect in the dipole's cell, with a search for lower electronic states, in our DFT code (744 atoms): 58 s on one H200.", "r²SCAN single point of the host alone in the dipole's cell, with a search for lower electronic states, in our DFT code (744 atoms): 47 s on one H100.", "RPBE single point of the defect in the dipole's cell, with a search for lower electronic states, in our DFT code (744 atoms): 41 s on one H200.", "RPBE single point of the host alone in the dipole's cell, with a search for lower electronic states, in our DFT code (744 atoms): 30 s on one H200.", "PBEsol relaxation of the host alone in the perfect supercell, with a search for lower electronic states, in our DFT code (288 atoms): 209 s on 8 vCPUs (AMD EPYC).", "PBEsol relaxation of the defect in the perfect supercell, with a search for lower electronic states, in our DFT code (288 atoms): 529 s on 8 vCPUs (AMD EPYC).", "PBEsol single point of the host alone in the perfect supercell, on a finer mesh, in our DFT code (288 atoms): 161 s on 32 vCPUs (AMD EPYC).", "PBEsol single point of the defect in the perfect supercell, on a finer mesh, in our DFT code (288 atoms): 207 s on 32 vCPUs (AMD EPYC).", "r²SCAN single point of the defect in the perfect supercell, with a search for lower electronic states, in our DFT code (288 atoms): 1,167 s on 8 vCPUs (Intel Xeon).", "r²SCAN single point of the host alone in the perfect supercell, with a search for lower electronic states, in our DFT code (288 atoms): 309 s on 8 vCPUs (AMD EPYC).", "RPBE single point of the defect in the perfect supercell, with a search for lower electronic states, in our DFT code (288 atoms): 439 s on 8 vCPUs (AMD EPYC).", "RPBE single point of the host alone in the perfect supercell, with a search for lower electronic states, in our DFT code (288 atoms): 231 s on 8 vCPUs (AMD EPYC)."]}